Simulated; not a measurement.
{"formula": "Ag2ScTe3", "space_group": "C2/m", "property": "Bader charges", "method": {"name": "r²SCAN+rVV10, with Bader's analysis of the density", "program": "our DFT code", "known_error": "In our tests on over 100 crystals, our DFT code's and VASP's mean charges of an element differed by 0.01 e in the median, and by about 0.3 e at most, in perchlorates, where our DFT code's match a calculation with all the electrons."}, "notes": ["Sites are numbered by element in the order of the structure's list, and are given only where an element's atoms differ by 0.05 e or more.", "A Bader charge is not an oxidation state: in a salt it's usually smaller, and in an alloy it also counts how the atoms share the space.", "Our own script averages the atoms' charges, and gives any maximum of the density on a bond between two like atoms of a non-metal or metalloid to those atoms.", "Electrons between the atoms, as in an electride, count as an atom's unless the density has a maximum there.", "The values leave out spin–orbit coupling."], "structure": {"cell": {"a": 21.34, "b": 4.077, "c": 7.571, "beta": 92.98}, "sites": [["Ag", "4i", 0.0381, 0, 0.1602], ["Ag", "4i", 0.2942, 0, 0.5519], ["Sc", "4i", 0.3484, 0, 0.9426], ["Te", "4i", 0.0942, 0, 0.835], ["Te", "4i", 0.2448, 0, 0.2031], ["Te", "4i", 0.4209, 0, 0.6212]], "relaxed_in": "r²SCAN+rVV10", "starting_structure": "a guess, made by putting other elements into a known structure and scaling its cell"}, "values": {"mean_charges_e": {"Ag": 0.06, "Sc": 1.65, "Te": -0.59}, "charges_of_unlike_sites_e": {"Ag1": 0.03, "Ag2": 0.1, "Te1": -0.69, "Te2": -0.73, "Te3": -0.36}, "mean_basin_volumes_Å3": {"Ag": 21.7, "Sc": 11.8, "Te": 36.4}}, "ground_state": {"method": "r²SCAN+rVV10", "program": "our DFT code", "energy_above_hull_meV_per_atom": 54, "magnetic_order": "none"}, "run_times": {"this_property": ["Our DFT code, r²SCAN+rVV10 single point with Bader charges (12 atoms, 288 k-points): 27 s on 16 vCPUs (Intel Xeon)."]}}